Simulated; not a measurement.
{"material": "I4/mcm Mo₅Si₃(110) on P6₃mc BeO(11-20)", "family": "metals on semiconductors and insulators", "design": {"substrate": "BeO", "film": "Mo5Si3", "fit": 1}, "method": "One abrupt interface between two stoichiometric slabs in vacuum, at 0 K, with the film strained to the substrate. Indices are on the axes of each space group's standard setting. Each crystal was relaxed beforehand in r²SCAN+rVV10 in VASP. The learned potential PET-MAD ranked its faces and endings, and with D3 chose the arrangement, and but for magnetic metals and some other magnets set the film's thinning and inner displacements and each slab's far face, which DFT holds as they are. r²SCAN+rVV10 in our DFT code (PAW, 480 eV, dipole correction) relaxed up to 6 Å on each side of the interface, and the same atoms of each slab alone, for up to three pairs of endings. The values are those of the pair with the highest work of separation less the cost of its two cuts, which is the potential's less what the bare slabs gain in DFT. Band edges are those of the unstrained bulk crystals in HSE06, plus any spin–orbit shift from r²SCAN in VASP, lined up by the atoms' potentials in each slab's middle, and followed to the interface along any field there.", "check_against_measurements": {"summary": "The barriers were compared with published measurements on 249 pairs, whatever face was measured and with a pair's two barriers related by its measured gap, and were 0.45 eV off for electrons and 0.53 for holes (root mean square), with the largest misses on wide gaps. Their differences between two substrates under one metal beat predicting none, though for electrons only narrowly without the gaps of over 5 eV, but those between two metals on one substrate didn't: they were 0.44 eV off against 0.38, though 70% of those measured at 0.2 eV or more had the right sign. The works were compared with those of 62 pairs, mostly from liquid drops on ceramics or glass and then raised by 28% (the median by which the solid metals' calculated surface energies exceed their liquids' measured surface tensions), and were 0.76 J/m² too high on average, most of all on nitrides, SiC and diamond, and their differences were worse than predicting none (1.04 against 0.54 J/m²). The dipole is unchecked. Where two metals' barriers were calculated to differ by 0.65 eV or more, the measured difference was typically a third of that, so a ranking of metals is the calculation's, and may not hold in real contacts. The 25 electron barriers that were calculated at 0.6 eV or less, with 1.5 eV or more for holes, were 0.5 eV too low on average. About a fifth of the library was added after this comparison: most of its magnets, ordered alloys and semimetals, every crystal of over 24 atoms, and those with Pr, Nd or a noble gas. Eleven electron barriers with those metals, seven of them Cr's, were then 0.77 eV off, or 0.43 without Cr on BN, which was 2.2 eV too low. Three more were stopped unfinished.", "properties": {"electron barrier": {"bar": "missed, with an error in a change of substrate of 0.63 eV, against a bar of 0.40 and 1.31 for predicting no change", "least_change_taken_as_resolved": "0.65 eV"}, "hole barrier": {"bar": "missed, with an error in a change of substrate of 0.80 eV, against a bar of 0.40 and 1.71 for predicting no change", "least_change_taken_as_resolved": "0.8 eV"}}, "failed": {"a barrier's change between two metals on one substrate": "an error of 0.44 eV, against a bar of 0.40 and 0.38 for predicting no change", "work of separation": "an error in a change of 1.04 J/m², against a bar of 0.45 and 0.54 for predicting no change"}}, "known_limit": "Against measurements of liquid metals on crystals with a gap, this method's works of separation did worse than predicting no change. They are those of ideal, clean faces, and can be many times the measured ones, above all on diamond, SiC and nitrides.", "warnings": ["Nothing tests how far the two crystals would react in time, or whether this interface could be grown. Other faces, endings or oxygen contents can give very different values."], "substrate": {"formula": "BeO", "space_group": "P6_3mc", "lattice_lengths_A": [2.689, 2.689, 4.366], "face": "(11-20)", "cells_in_the_ending": 1, "outer_planes_before_relaxing": "Be₂O₂, Be₂O₂ at 1.3 Å, Be₂O₂ at 2.7 Å", "on_the_relaxed_bare_face": "each element's outermost atom lies at a depth of 0.0 Å for O and 0.2 Å for Be", "hse06_gap_eV": 9.59, "r2scan_rvv10_gap_without_spin_orbit_coupling_eV": 8.51, "spin_orbit_coupling_included": false, "bare_ionisation_energy_eV": 8.56, "bare_electron_affinity_eV": -1.03}, "film": {"formula": "Mo5Si3", "space_group": "I4/mcm", "lattice_lengths_A": [9.634, 9.634, 4.892], "face": "(110)", "cells_in_the_ending": 1, "outer_planes_before_relaxing": "Mo₂Si, Mo₂ at 1.0 Å, Mo₂Si₂ at 2.4 Å", "on_the_relaxed_bare_face": "each element's outermost atom lies at a depth of 0.0 Å for Si and 0.3 Å for Mo", "note": "The lattice lengths are the unstrained crystal's, and the bare levels the strained film's.", "bare_work_function_eV": 4.71}, "fit": "2 cells of Mo₅Si₃(110) on 3 of BeO(11-20), with [001] along [1-100], in 61.0 Å² and 208 atoms; the film is strained by −3.9% and −4.8% in the plane and +3.5% along its normal", "values": {"electron_barrier_eV": 4.56, "hole_barrier_eV": 5.04, "work_of_separation_J_per_m2": 1.29, "shortest_distance_across_A": 1.92, "interface_dipole_eV": 1.18}, "standard_errors": {}, "definitions": {"electron_barrier_eV": "The substrate's conduction edge less the Fermi level.", "hole_barrier_eV": "The Fermi level less the substrate's valence edge.", "work_of_separation_J_per_m2": "The energy to part the interface into two relaxed slabs, with the film still strained.", "shortest_distance_across_A": "The shortest distance between an atom of the substrate and one of the film.", "interface_dipole_eV": "How far joining raises the film's levels against the substrate's, from where a common vacuum level puts them."}, "search": ["the learned potential PET-MAD, with D3's dispersion, relaxed 30 placings of 3 pairs of endings, and has a work of separation of 1.63 J/m² for this one", "BeO ends, before relaxing and in one cell of its face, in Be₂O₂, Be₂O₂ at 1.3 Å, Be₂O₂ at 2.7 Å", "Mo₅Si₃ ends, before relaxing and in one cell of its face, in Mo₂Si, Mo₂ at 1.0 Å, Mo₂Si₂ at 2.4 Å"], "other_endings": ["in the same DFT with Mo₅Si₃ ending in Si, Mo₂Si at 1.0 Å, Mo₂ at 2.0 Å (the cut goes through a plane of Si₂, and leaves it partly filled, with Si), which ranks 0.79 J/m² behind: electron barrier 4.48 eV, hole barrier 5.12 eV, dipole +1.55 eV and work of separation 0.61 J/m², with a bare work function of 5.00 eV for Mo₅Si₃ and Si–O nearest across (its joined cell's furthest atom, of Si, moved 0.30 Å)", "in the same DFT with Mo₅Si₃ ending in Si₂, Mo₂Si at 1.0 Å, Mo₂ at 2.0 Å, which ranks 0.87 J/m² behind: electron barrier 4.84 eV, hole barrier 4.75 eV, dipole +1.00 eV and work of separation 0.44 J/m², with a bare work function of 4.81 eV for Mo₅Si₃ and Si–O nearest across (its joined cell's furthest atom, of Be, moved 0.23 Å)"], "bonding": "shortest distance across 1.92 Å (Si–O, the film's atom first); contacts within 1.17 times their covalent radii and 0.7 Å of both atoms' shortest: Si–O 3.3 per nm² at 1.92 Å, Mo–O 6.6 per nm² at 2.20–2.29 Å, Mo–Be 9.8 per nm² at 2.44–2.84 Å", "structure": {"cell_A": [[0.0, 4.657, 0.0], [-13.099, 0.0, 0.0], [0.0, 0.0, 43.2]], "symbols": "Be Be O O Be Be O O Be Be O O Be Be O O Be Be O O Be Be O O Be Be O O Be Be O O Be Be O O Be Be O O Be Be O O Be Be O O Be Be O O Be Be O O Be Be O O Be Be O O Be Be O O Be Be O O Be Be O O Be Be O O Be Be O O Be Be O O Be Be O O Be Be O O Be Be O O Be Be O O Be Be O O Be Be O O Be Be O O Be Be O O Be Be O O Be Be O O Be Be O O Be Be O O Be Be O O Be Be O O Si Si Mo Mo Si Mo Mo Mo Mo Si Si Mo Mo Si Mo Mo Si Si Mo Mo Si Mo Mo Mo Mo Si Si Mo Mo Si Mo Mo Si Si Mo Mo Si Mo Mo Mo Mo Si Si Mo Mo Si Mo Mo Si Si Mo Mo Si Mo Mo Mo Mo Si Si Mo Mo Si Mo Mo", "substrate_atoms": 144, "positions_from_the_learned_potential_A": [[-4.47, 0.61, 6.97], [-6.66, 4.05, 6.97], [-5.98, 0.76, 6.79], [-8.16, 3.9, 6.79], [-4.36, 3.09, 8.06], [-6.55, 1.57, 8.06], [-6.01, 3.11, 8.09], [-8.19, 1.55, 8.09], [-4.37, 0.77, 9.46], [-6.55, 3.89, 9.46], [-6.02, 0.78, 9.45], [-8.2, 3.88, 9.45], [-4.37, 3.1, 10.78], [-6.55, 1.55, 10.78], [-6.02, 3.1, 10.78], [-8.2, 1.55, 10.78], [-4.37, 0.78, 12.13], [-6.55, 3.88, 12.13], [-6.02, 0.78, 12.13], [-8.2, 3.88, 12.13], [-4.37, 3.1, 13.47], [-6.55, 1.55, 13.47], [-6.02, 3.1, 13.47], [-8.2, 1.55, 13.47], [-4.37, 0.78, 14.82], [-6.55, 3.88, 14.82], [-6.02, 0.78, 14.82], [-8.2, 3.88, 14.82], [-4.37, 3.1, 16.16], [-6.55, 1.55, 16.16], [-6.02, 3.1, 16.16], [-8.2, 1.55, 16.16], [-4.37, 0.78, 17.49], [-6.55, 3.88, 17.48], [-6.01, 0.77, 17.52], [-8.19, 3.88, 17.5], [-4.37, 3.1, 18.84], [-6.55, 1.55, 18.83], [-6.01, 3.09, 18.85], [-8.2, 1.55, 18.83], [-4.36, 0.76, 20.2], [-6.55, 3.88, 20.17], [-6.0, 0.76, 20.23], [-8.18, 3.89, 20.14], [-4.43, 3.04, 21.52], [-6.56, 1.57, 21.48], [-6.03, 3.06, 21.51], [-8.17, 1.54, 21.41], [-0.11, 0.61, 6.97], [-2.29, 4.05, 6.97], [-1.61, 0.76, 6.79], [-3.79, 3.9, 6.79], [-13.1, 3.09, 8.06], [-2.18, 1.57, 8.06], [-1.65, 3.11, 8.09], [-3.83, 1.55, 8.09], [-0.0, 0.77, 9.46], [-2.19, 3.89, 9.46], [-1.65, 0.78, 9.45], [-3.83, 3.88, 9.45], [-0.0, 3.1, 10.78], [-2.18, 1.55, 10.78], [-1.65, 3.1, 10.78], [-3.83, 1.55, 10.78], [-0.0, 0.78, 12.13], [-2.18, 3.88, 12.13], [-1.65, 0.78, 12.13], [-3.83, 3.88, 12.13], [-0.0, 3.1, 13.47], [-2.18, 1.55, 13.47], [-1.65, 3.1, 13.47], [-3.83, 1.55, 13.47], [-0.0, 0.78, 14.82], [-2.18, 3.88, 14.82], [-1.65, 0.78, 14.82], [-3.83, 3.88, 14.82], [-0.0, 3.1, 16.16], [-2.18, 1.55, 16.16], [-1.65, 3.1, 16.16], [-3.83, 1.55, 16.16], [-13.1, 0.78, 17.48], [-2.19, 3.88, 17.47], [-1.64, 0.78, 17.5], [-3.83, 3.88, 17.52], [-0.0, 3.11, 18.83], [-2.19, 1.56, 18.79], [-1.65, 3.11, 18.83], [-3.83, 1.55, 18.86], [-13.1, 0.78, 20.17], [-2.21, 3.92, 20.12], [-1.63, 0.77, 20.14], [-3.84, 3.88, 20.24], [-0.01, 3.09, 21.48], [-2.17, 1.61, 21.35], [-1.62, 3.11, 21.41], [-3.76, 1.59, 21.47], [-8.84, 0.61, 6.97], [-11.02, 4.05, 6.97], [-10.34, 0.76, 6.79], [-12.53, 3.9, 6.79], [-8.73, 3.09, 8.06], [-10.91, 1.57, 8.06], [-10.38, 3.11, 8.09], [-12.56, 1.55, 8.09], [-8.74, 0.77, 9.46], [-10.92, 3.89, 9.46], [-10.38, 0.78, 9.45], [-12.57, 3.88, 9.45], [-8.73, 3.1, 10.78], [-10.92, 1.55, 10.78], [-10.38, 3.1, 10.78], [-12.57, 1.55, 10.78], [-8.73, 0.78, 12.13], [-10.92, 3.88, 12.13], [-10.38, 0.78, 12.13], [-12.57, 3.88, 12.13], [-8.73, 3.1, 13.47], [-10.92, 1.55, 13.47], [-10.38, 3.1, 13.47], [-12.57, 1.55, 13.47], [-8.73, 0.78, 14.82], [-10.92, 3.88, 14.82], [-10.38, 0.78, 14.82], [-12.57, 3.88, 14.82], [-8.73, 3.1, 16.16], [-10.92, 1.55, 16.16], [-10.38, 3.1, 16.16], [-12.57, 1.55, 16.16], [-8.74, 0.77, 17.47], [-10.92, 3.88, 17.49], [-10.38, 0.77, 17.52], [-12.56, 3.89, 17.52], [-8.74, 3.09, 18.79], [-10.92, 1.56, 18.84], [-10.38, 3.11, 18.86], [-12.56, 1.56, 18.85], [-8.76, 0.74, 20.12], [-10.91, 3.89, 20.2], [-10.39, 0.78, 20.24], [-12.55, 3.9, 20.23], [-8.72, 3.05, 21.36], [-10.98, 1.61, 21.52], [-10.31, 3.06, 21.47], [-12.58, 1.59, 21.51], [-5.12, 0.0, 36.4], [-5.13, 2.33, 36.41], [-7.1, 1.16, 35.25], [-9.71, 1.17, 35.24], [-8.4, 3.5, 35.34], [-10.7, 3.5, 34.28], [-6.11, 3.5, 34.28], [-8.41, 2.34, 32.84], [-8.41, 4.66, 32.84], [-6.16, 1.17, 32.84], [-10.65, 1.17, 32.84], [-6.09, 3.5, 31.42], [-10.72, 3.5, 31.42], [-8.41, 3.5, 30.5], [-9.7, 1.17, 30.38], [-7.11, 1.17, 30.38], [-5.13, 2.34, 29.33], [-5.13, 0.01, 29.34], [-7.11, 3.5, 28.3], [-9.69, 3.5, 28.3], [-8.41, 1.19, 28.19], [-10.72, 1.17, 27.24], [-6.09, 1.17, 27.25], [-8.4, 0.03, 25.87], [-8.4, 2.33, 25.79], [-6.17, 3.49, 25.84], [-10.65, 3.49, 25.87], [-6.15, 1.14, 24.41], [-10.66, 1.15, 24.43], [-8.4, 1.13, 23.23], [-9.77, 3.52, 23.51], [-7.03, 3.52, 23.46], [-11.67, 2.33, 36.4], [-11.68, 0.0, 36.41], [-0.55, 3.49, 35.25], [-3.16, 3.5, 35.24], [-1.85, 1.17, 35.34], [-4.15, 1.17, 34.28], [-12.66, 1.17, 34.28], [-1.86, 0.01, 32.84], [-1.86, 2.33, 32.84], [-12.71, 3.5, 32.84], [-4.1, 3.5, 32.84], [-12.64, 1.17, 31.42], [-4.17, 1.17, 31.42], [-1.86, 1.17, 30.5], [-3.15, 3.5, 30.38], [-0.56, 3.5, 30.38], [-11.68, 0.01, 29.33], [-11.68, 2.33, 29.34], [-0.56, 1.17, 28.3], [-3.14, 1.17, 28.3], [-1.86, 3.48, 28.2], [-4.17, 3.5, 27.24], [-12.64, 3.5, 27.25], [-1.85, 2.33, 25.79], [-1.85, 4.64, 25.87], [-12.72, 1.18, 25.84], [-4.1, 1.18, 25.87], [-12.69, 3.53, 24.42], [-4.11, 3.52, 24.44], [-1.86, 3.53, 23.23], [-3.22, 1.15, 23.51], [-0.48, 1.14, 23.46]], "relaxed_positions_A": [[-4.47, 0.61, 6.97], [-6.66, 4.05, 6.97], [-5.98, 0.76, 6.79], [-8.16, 3.9, 6.79], [-4.36, 3.09, 8.06], [-6.55, 1.57, 8.06], [-6.01, 3.11, 8.09], [-8.19, 1.55, 8.09], [-4.37, 0.77, 9.46], [-6.55, 3.89, 9.46], [-6.02, 0.78, 9.45], [-8.2, 3.88, 9.45], [-4.37, 3.1, 10.78], [-6.55, 1.55, 10.78], [-6.02, 3.1, 10.78], [-8.2, 1.55, 10.78], [-4.37, 0.78, 12.13], [-6.55, 3.88, 12.13], [-6.02, 0.78, 12.13], [-8.2, 3.88, 12.13], [-4.37, 3.1, 13.47], [-6.55, 1.55, 13.47], [-6.02, 3.1, 13.47], [-8.2, 1.55, 13.47], [-4.37, 0.78, 14.82], [-6.55, 3.88, 14.82], [-6.02, 0.78, 14.82], [-8.2, 3.88, 14.82], [-4.37, 3.1, 16.16], [-6.55, 1.55, 16.16], [-6.02, 3.1, 16.16], [-8.2, 1.55, 16.16], [-4.37, 0.77, 17.51], [-6.55, 3.88, 17.51], [-6.02, 0.77, 17.51], [-8.2, 3.88, 17.49], [-4.37, 3.1, 18.87], [-6.55, 1.55, 18.85], [-6.01, 3.1, 18.85], [-8.2, 1.54, 18.83], [-4.36, 0.76, 20.23], [-6.54, 3.88, 20.21], [-6.0, 0.76, 20.23], [-8.18, 3.88, 20.14], [-4.43, 3.04, 21.57], [-6.57, 1.57, 21.5], [-6.03, 3.07, 21.52], [-8.17, 1.53, 21.4], [-0.11, 0.61, 6.97], [-2.29, 4.05, 6.97], [-1.61, 0.76, 6.79], [-3.79, 3.9, 6.79], [-13.1, 3.09, 8.06], [-2.18, 1.57, 8.06], [-1.65, 3.11, 8.09], [-3.83, 1.55, 8.09], [-0.0, 0.77, 9.46], [-2.19, 3.89, 9.46], [-1.65, 0.78, 9.45], [-3.83, 3.88, 9.45], [-0.0, 3.1, 10.78], [-2.18, 1.55, 10.78], [-1.65, 3.1, 10.78], [-3.83, 1.55, 10.78], [-0.0, 0.78, 12.13], [-2.18, 3.88, 12.13], [-1.65, 0.78, 12.13], [-3.83, 3.88, 12.13], [-0.0, 3.1, 13.47], [-2.18, 1.55, 13.47], [-1.65, 3.1, 13.47], [-3.83, 1.55, 13.47], [-0.0, 0.78, 14.82], [-2.18, 3.88, 14.82], [-1.65, 0.78, 14.82], [-3.83, 3.88, 14.82], [-0.0, 3.1, 16.16], [-2.18, 1.55, 16.16], [-1.65, 3.1, 16.16], [-3.83, 1.55, 16.16], [-13.1, 0.78, 17.51], [-2.18, 3.89, 17.5], [-1.65, 0.78, 17.49], [-3.83, 3.88, 17.52], [0.0, 3.11, 18.85], [-2.19, 1.57, 18.82], [-1.65, 3.12, 18.83], [-3.83, 1.55, 18.85], [-13.09, 0.78, 20.21], [-2.21, 3.92, 20.16], [-1.64, 0.78, 20.14], [-3.85, 3.88, 20.24], [-0.02, 3.09, 21.5], [-2.17, 1.61, 21.39], [-1.62, 3.13, 21.4], [-3.76, 1.59, 21.48], [-8.84, 0.61, 6.97], [-11.02, 4.05, 6.97], [-10.34, 0.76, 6.79], [-12.53, 3.9, 6.79], [-8.73, 3.09, 8.06], [-10.91, 1.57, 8.06], [-10.38, 3.11, 8.09], [-12.56, 1.55, 8.09], [-8.74, 0.77, 9.46], [-10.92, 3.89, 9.46], [-10.38, 0.78, 9.45], [-12.57, 3.88, 9.45], [-8.73, 3.1, 10.78], [-10.92, 1.55, 10.78], [-10.38, 3.1, 10.78], [-12.57, 1.55, 10.78], [-8.73, 0.78, 12.13], [-10.92, 3.88, 12.13], [-10.38, 0.78, 12.13], [-12.57, 3.88, 12.13], [-8.73, 3.1, 13.47], [-10.92, 1.55, 13.47], [-10.38, 3.1, 13.47], [-12.57, 1.55, 13.47], [-8.73, 0.78, 14.82], [-10.92, 3.88, 14.82], [-10.38, 0.78, 14.82], [-12.57, 3.88, 14.82], [-8.73, 3.1, 16.16], [-10.92, 1.55, 16.16], [-10.38, 3.1, 16.16], [-12.57, 1.55, 16.16], [-8.73, 0.77, 17.5], [-10.92, 3.88, 17.51], [-10.38, 0.78, 17.52], [-12.56, 3.89, 17.51], [-8.74, 3.09, 18.82], [-10.92, 1.56, 18.87], [-10.38, 3.11, 18.85], [-12.56, 1.56, 18.85], [-8.76, 0.74, 20.16], [-10.91, 3.89, 20.23], [-10.4, 0.78, 20.24], [-12.55, 3.89, 20.23], [-8.72, 3.04, 21.39], [-10.98, 1.62, 21.57], [-10.31, 3.06, 21.48], [-12.58, 1.59, 21.52], [-5.13, -0.0, 36.53], [-5.14, 2.33, 36.53], [-7.1, 1.16, 35.37], [-9.72, 1.16, 35.37], [-8.41, 3.49, 35.47], [-10.71, 3.49, 34.4], [-6.12, 3.49, 34.41], [-8.41, 2.33, 32.97], [-8.42, 4.65, 32.97], [-6.17, 1.16, 32.96], [-10.66, 1.17, 32.96], [-6.1, 3.49, 31.55], [-10.73, 3.49, 31.55], [-8.41, 3.49, 30.63], [-9.71, 1.16, 30.51], [-7.12, 1.16, 30.51], [-5.14, 2.33, 29.46], [-5.14, 0.0, 29.46], [-7.12, 3.5, 28.42], [-9.7, 3.5, 28.42], [-8.41, 1.17, 28.29], [-10.73, 1.17, 27.35], [-6.1, 1.16, 27.34], [-8.41, 0.02, 25.94], [-8.41, 2.34, 25.92], [-6.16, 3.48, 25.91], [-10.67, 3.48, 25.94], [-6.15, 1.14, 24.5], [-10.66, 1.14, 24.51], [-8.41, 1.13, 23.27], [-9.74, 3.51, 23.56], [-7.07, 3.51, 23.51], [-11.68, 2.33, 36.53], [-11.69, -0.0, 36.53], [-0.55, 3.49, 35.37], [-3.17, 3.49, 35.37], [-1.86, 1.16, 35.47], [-4.16, 1.17, 34.4], [-12.67, 1.16, 34.41], [-1.86, 0.01, 32.97], [-1.87, 2.32, 32.97], [-12.72, 3.49, 32.96], [-4.11, 3.5, 32.96], [-12.65, 1.16, 31.55], [-4.18, 1.17, 31.55], [-1.86, 1.16, 30.63], [-3.16, 3.49, 30.51], [-0.57, 3.49, 30.51], [-11.69, 0.0, 29.46], [-11.69, 2.33, 29.46], [-0.57, 1.16, 28.42], [-3.15, 1.16, 28.43], [-1.86, 3.49, 28.29], [-4.18, 3.49, 27.35], [-12.65, 3.5, 27.34], [-1.86, 2.32, 25.92], [-1.86, 4.64, 25.94], [-12.71, 1.18, 25.91], [-4.12, 1.18, 25.94], [-12.7, 3.52, 24.5], [-4.11, 3.52, 24.51], [-1.86, 3.53, 23.27], [-3.19, 1.15, 23.56], [-0.52, 1.15, 23.51]], "largest_force_eV_per_A": 0.061}, "run_times": ["structure search with the learned potential PET-MAD and D3 (208 atoms): 616 s on 16 vCPUs (AMD EPYC).", "r²SCAN+rVV10 potentials and edges of a bulk crystal in our DFT code (4 atoms): 3 s on 16 vCPUs (AMD EPYC).", "HSE06 band edges of a bulk crystal in our DFT code (4 atoms): 4 s on 16 vCPUs (AMD EPYC).", "r²SCAN+rVV10 relaxation of a slab in our DFT code, 7 runs (64 to 208 atoms): 72 to 1,209 s each on 16 vCPUs (AMD EPYC, Intel Xeon).", "r²SCAN+rVV10 single point of a slab in our DFT code, 3 runs (208 atoms): 263 to 305 s each on 60 vCPUs (Intel Xeon).", "r²SCAN+rVV10 single point of a slab in our DFT code, 4 runs (64 to 144 atoms): 92 to 352 s each on 16 vCPUs (Intel Xeon)."]}